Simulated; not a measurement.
{"formula": "Sc5Rh6Cu", "space_group": "Immm", "property": "orbital make-up of the electronic states", "method": {"name": "r²SCAN, with Löwdin's projections of the states", "program": "our DFT code", "known_error": "In our tests on 61 crystals, our DFT code and VASP agreed within 0.05 eV on a centre and 1 point on a share nine times in ten, but another choice of orbitals often changes a share by 10 to 60% of itself, and typically moves a centre by 0.1 eV, or by 0.3 for an early metal's d and 0.7 for a metal's p."}, "notes": ["Our DFT code projects the states on free atoms' orbitals, made orthogonal by Löwdin's method, and our own script averages over energy, so counts and shares are approximate.", "A shell's centre is the mean energy of the middle 80% of its filled states, over all its element's atoms, and its marks are the means around their 10% and 90% points. Its count includes its share of the bonds, so a formally empty shell has one too.", "Energies are from the Fermi level, and states are counted down to −12 eV, or −17 for Sc 3d. A shell may have gaps between its marks, so its centre is a mean and needn't be a level. Weight in a distant band can pull a mark far out, and the centre too.", "Densities of states are of both spins, and are converged to about 5%, except beside narrow peaks and in dips. Those at the Fermi level are averaged over about 0.1 eV, so beside a steep edge they take in its tail.", "The rest of the states lies in shells that aren't named, such as most elements' outer s, or in no orbital, as between the atoms. Most metals' empty p shells aren't projected on, so their neighbours' counts and shares take in part of that weight.", "The d shell of Sc is wide enough to take in part of the neighbours' states, so its weight in the filled states and at the Fermi level can be too high."], "values": {"filled_shells": {"Sc 3d": {"electrons_per_atom": 1.8, "centre_eV": -2.61, "lower_mark_eV": -4.1, "upper_mark_eV": -0.7}, "Rh 4d": {"electrons_per_atom": 8.5, "centre_eV": -2.59, "lower_mark_eV": -3.9, "upper_mark_eV": -1.2}, "Cu 3d": {"electrons_per_atom": 9.7, "centre_eV": -2.29, "lower_mark_eV": -3.6, "upper_mark_eV": -1.1}}, "states_at_the_fermi_level_per_eV_per_atom": 0.3, "mean_states_per_eV_per_atom_in_ranges_from_the_fermi_level": {"−1.5 to 0 eV": 0.78, "−0.3 to 0 eV": 0.42, "0 to 0.3 eV": 0.29, "0 to 1.5 eV": 0.47}, "shares_at_the_fermi_level_percent": {"Sc 3d": 36, "Rh 4d": 28, "Cu 3d": 4, "the rest": 33}, "states_at_the_fermi_level_per_eV_per_atom_of_its_element": {"Sc 3d": 0.26, "Rh 4d": 0.17, "Cu 3d": 0.14}}, "structure": {"cell": {"a": 4.439, "b": 6.397, "c": 13.342}, "sites": [["Sc", "2a", 0, 0, 0], ["Sc", "4i", 0, 0, 0.3473], ["Sc", "4j", 0.5, 0, 0.1715], ["Rh", "4h", 0, 0.2584, 0.5], ["Rh", "8l", 0, 0.2492, 0.1661], ["Cu", "2d", 0.5, 0, 0.5]], "relaxed_in": "r²SCAN", "starting_structure": "a guess, made by putting other elements into another crystal's structure, and relaxing or resizing it with learned potentials"}, "ground_state": {"method": "r²SCAN", "program": "our DFT code", "energy_above_hull_meV_per_atom": 0, "magnetic_order": "none"}, "notes_on_the_results": {"notes": ["Within 1.5 eV of the Fermi level the density of states, per eV and atom and averaged over about 0.1 eV, is highest (1.65) at the lower end of that range. Within 1.5 eV of the Fermi level it is lowest (0.25) at +0.55 eV."]}, "run_times": {"this_property": ["Our DFT code, r²SCAN single point with density of states (12 atoms, 9×9×9 k-mesh, 16×16×16 k-mesh for the density of states): 64 s on 16 vCPUs (AMD EPYC)."]}}